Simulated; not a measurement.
{"formula": "La3Zn2As6", "space_group": "C2/m", "property": "plasma frequency and Fermi velocity", "method": {"name": "r²SCAN", "program": "The DFT code and BoltzTraP2 26.3.1", "known_error": "In our tests on 28 metals, its plasma frequencies missed the measured ones by 13% in the median and were mostly too high, most of all in the magnets Fe and FeSn, at 1.7 and 2.6 times the measured."}, "notes": ["BoltzTraP2 interpolated the bands from 16125 irreducible k-points. The sums over the Fermi surface are at 300 K, without spin–orbit coupling. The plasma frequency is Drude's, unscreened. All electrons are taken to have one mean free path λ, which isn't calculated. Correlations that make electrons heavier are left out."], "structure": {"cell": {"a": 21.079, "b": 4.056, "c": 12.24, "beta": 101.16}, "sites": [["La", "4i", 0.113, 0, 0.8668], ["La", "4i", 0.1142, 0, 0.5428], ["La", "4i", 0.1155, 0, 0.2049], ["Zn", "4i", 0.2514, 0, 0.0962], ["Zn", "4i", 0.2515, 0, 0.4039], ["As", "2a", 0, 0, 0], ["As", "2d", 0, 0.5, 0.5], ["As", "4i", 0.002, 0, 0.3344], ["As", "4i", 0.3218, 0, 0.605], ["As", "4i", 0.3223, 0, 0.9434], ["As", "4i", 0.3279, 0, 0.2753], ["As", "4i", 0.4983, 0, 0.833]], "relaxed_in": "r²SCAN", "starting_structure": "a guess, made by putting other elements into another crystal's structure, and relaxing or resizing it with learned potentials"}, "values": {"plasma_frequency_eV": 4.16, "rms_fermi_velocity_1e5_m_per_s": 12.1, "resistivity_times_mean_free_path_1e-16_ohm_m2": 35.5, "lowest_plasma_frequency_eV": 0.47, "highest_plasma_frequency_eV": 5.11, "resistivity_times_mean_free_path_along_best_axis_1e-16_ohm_m2": 23.5, "resistivity_times_mean_free_path_along_worst_axis_1e-16_ohm_m2": null}, "ground_state": {"method": "r²SCAN", "program": "dft", "energy_above_hull_meV_per_atom": 16, "magnetic_order": "none"}, "notes_on_the_results": {"notes": ["The plasma frequency is 5.11 eV along c, 5.06 along b and 0.47 normal to the bc plane, with a root mean square of 4.16. On their own k-mesh, these sums have 0.11 states per eV and atom at the Fermi level.", "The resistivity times λ is 23.5 × 10⁻¹⁶ Ω m² along c, 24.1 along b and 2100 normal to the bc plane, with a harmonic mean of 35.5. A product of over 999 isn't given as a value, since it is only rough, and the k-mesh's noise can make it far too low."]}, "run_times": {"this_property": ["r²SCAN single point with band energies, 31 runs (22 atoms, 120 k-points): from 18 s (bands at 43 k-points) to 8.6 min (bands at 1,221 k-points) on 16 vCPUs, summing to 79 min.", "BoltzTraP2, band interpolation and Boltzmann transport, 5 runs (22 atoms, 4 bands): from 4 s (43 irreducible k-points) to 30 s (2,378 irreducible k-points) on 4 vCPUs (AMD EPYC), summing to 53 s.", "BoltzTraP2, band interpolation and Boltzmann transport, 2 runs (22 atoms, 4 bands): 2.4 min (7,326 irreducible k-points) and 18 min (16,125 irreducible k-points) on 32 vCPUs.", "Together these used 32 vCPU-hours."]}}